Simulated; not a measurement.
{"formula": "Y2Cu5Zn5", "space_group": "Pmmm", "property": "Bader charges", "method": {"name": "r²SCAN, with Bader's analysis of the density", "program": "our DFT code", "known_error": "In our tests on over 100 crystals, our DFT code's and VASP's mean charges of an element differed by 0.01 e in the median, and by about 0.3 e at most, in perchlorates, where our DFT code's match a calculation with all the electrons."}, "notes": ["Sites are numbered by element in the order of the structure's list, and are given only where an element's atoms differ by 0.05 e or more.", "A Bader charge is not an oxidation state: in a salt it's usually smaller, and in an alloy it also counts how the atoms share the space.", "Our own script averages the atoms' charges, and gives any maximum of the density on a bond between two like atoms of a non-metal or metalloid to those atoms.", "Electrons between the atoms, as in an electride, count as an atom's unless the density has a maximum there."], "structure": {"cell": {"a": 4.131, "b": 5.107, "c": 8.795}, "sites": [["Y", "1a", 0, 0, 0], ["Y", "1g", 0, 0.5, 0.5], ["Cu", "1d", 0.5, 0, 0.5], ["Cu", "2q", 0, 0, 0.3366], ["Cu", "2r", 0, 0.5, 0.1657], ["Zn", "1f", 0.5, 0.5, 0], ["Zn", "4v", 0.5, 0.2493, 0.2542]], "relaxed_in": "r²SCAN", "starting_structure": "a guess, made by putting other elements into another crystal's structure, and relaxing or resizing it with learned potentials"}, "values": {"mean_charges_e": {"Y": 1.69, "Cu": -0.46, "Zn": -0.21}, "charges_of_unlike_sites_e": {"Cu1": -0.4, "Cu2": -0.45, "Cu3": -0.51}, "mean_basin_volumes_Å3": {"Y": 15.8, "Cu": 15.0, "Zn": 15.7}}, "ground_state": {"method": "r²SCAN", "program": "our DFT code", "energy_above_hull_meV_per_atom": 0, "magnetic_order": "none"}, "run_times": {"this_property": ["Our DFT code, r²SCAN single point with Bader charges (12 atoms, 448 k-points): 53 s on 4 vCPUs (AMD EPYC)."]}}